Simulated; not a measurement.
{"formula": "Pt4AlSi", "space_group": "P4/mmm", "property": "Bader charges", "method": {"name": "r²SCAN, with Bader's analysis of the density", "program": "our DFT code", "known_error": "In our tests on over 100 crystals, our DFT code's and VASP's mean charges of an element differed by 0.01 e in the median, and by about 0.3 e at most, in perchlorates, where our DFT code's match a calculation with all the electrons."}, "notes": ["A Bader charge is not an oxidation state: in a salt it's usually smaller, and in an alloy it also counts how the atoms share the space.", "Our own script averages the atoms' charges, and gives any maximum of the density on a bond between two like atoms of a non-metal or metalloid to those atoms.", "Electrons between the atoms, as in an electride, count as an atom's unless the density has a maximum there.", "The values leave out spin–orbit coupling."], "structure": {"cell": {"a": 4.045, "c": 5.736}, "sites": [["Pt", "4i", 0, 0.5, 0.2553], ["Al", "1a", 0, 0, 0], ["Si", "1d", 0.5, 0.5, 0.5]], "relaxed_in": "r²SCAN", "starting_structure": "a guess, made by putting other elements into another crystal's structure, and relaxing or resizing it with learned potentials"}, "values": {"mean_charges_e": {"Pt": -0.97, "Al": 2.27, "Si": 1.62}, "mean_basin_volumes_Å3": {"Pt": 20.6, "Al": 4.1, "Si": 7.5}}, "ground_state": {"method": "r²SCAN", "program": "our DFT code", "energy_above_hull_meV_per_atom": 0, "magnetic_order": "none"}, "run_times": {"this_property": ["Our DFT code, r²SCAN single point with Bader charges (6 atoms, 864 k-points): 27 s on 4 vCPUs (Intel Xeon)."]}}